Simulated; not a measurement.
{"material": "R3m RbIO₃(11-20) on F-43m ZnTe(110)", "family": "junctions of semiconductors and insulators", "design": {"substrate": "ZnTe", "film": "RbIO3", "fit": 1}, "method": "One abrupt interface between two stoichiometric slabs in vacuum, at 0 K, with the film strained to the substrate. Indices are on the axes of each space group's standard setting. Each crystal was relaxed beforehand in r²SCAN+rVV10 in VASP. The learned potential PET-MAD ranked its faces and endings, and with D3 chose the arrangement, and but for magnetic metals and some other magnets set the film's thinning and inner displacements and each slab's far face, which DFT holds as they are. r²SCAN+rVV10 in our DFT code (PAW, 480 eV, dipole correction) relaxed up to 6 Å on each side of the interface, and the same atoms of each slab alone, for up to three pairs of endings. The values are those of the pair with the highest work of separation less the cost of its two cuts, which is the potential's less what the bare slabs gain in DFT. Band edges are those of the unstrained bulk crystals in HSE06, plus any spin–orbit shift from r²SCAN in VASP, lined up by the atoms' potentials in each slab's middle, and followed to the interface along any field there.", "check_against_measurements": {"summary": "The valence offsets were compared with published measurements on 103 pairs, whatever face was measured, and the conduction offsets on 40, many of them derived from measured gaps. They were 0.91 and 0.93 eV off (root mean square). Half of the valence offsets were within 0.38 eV, but 19 missed by over 1 eV, and the worst by 3.9 eV. Sorted afterwards, those with a face that is said to be made neutral by a partly filled plane, or with a warning of a field, did no better than predicting no change, and those with a gap of over 6 eV were about 1.2 eV off. The work and the dipole are unchecked. About a fifth of the library was added after this comparison: most of its magnets, ordered alloys and semimetals, every crystal of over 24 atoms, and those with Pr, Nd or a noble gas.", "properties": {"valence offset": {"bar": "missed, with a mean error in a change of 0.92 eV, against a bar of 0.35 and 1.76 for predicting no change", "least_change_taken_as_resolved": "0.95 eV"}, "conduction offset": {"bar": "missed, with a mean error in a change of 0.70 eV, against a bar of 0.35 and 1.42 for predicting no change", "least_change_taken_as_resolved": "0.95 eV"}}}, "known_limit": "Our DFT code often warns that a k-mesh, which is shifted off Γ, lacks the crystal's symmetry. For 107 bulk crystals with that warning, the HSE06 gaps were within 0.1 eV of VASP's. Its effect on the slabs is untested.", "warnings": ["Nothing tests how far the two crystals would react in time, or whether this interface could be grown. Other faces, endings or oxygen contents can give very different values."], "substrate": {"formula": "ZnTe", "space_group": "F-43m", "lattice_lengths_A": [6.085, 6.085, 6.085], "face": "(110)", "cells_in_the_ending": 1, "outer_planes_before_relaxing": "ZnTe, ZnTe at 2.2 Å", "on_the_relaxed_bare_face": "each element's outermost atom lies at a depth of 0.0 Å for Te and 0.7 Å for Zn", "hse06_gap_eV": 2.03, "r2scan_rvv10_gap_without_spin_orbit_coupling_eV": 1.83, "spin_orbit_coupling_included": true, "bare_ionisation_energy_eV": 5.37, "bare_electron_affinity_eV": 3.34}, "film": {"formula": "RbIO3", "space_group": "R3m", "lattice_lengths_A": [6.315, 6.315, 7.751], "face": "(11-20)", "cells_in_the_ending": 1, "outer_planes_before_relaxing": "O, RbIO at 1.4 Å, O at 2.8 Å", "on_the_relaxed_bare_face": "each element's outermost atom lies at a depth of 0.0 Å for O, 1.1 Å for I and 1.3 Å for Rb", "note": "The lattice lengths are the unstrained crystal's, and the bare levels the strained film's.", "hse06_gap_eV": 3.59, "r2scan_rvv10_gap_without_spin_orbit_coupling_eV": 3.05, "spin_orbit_coupling_included": true, "bare_ionisation_energy_eV": 6.87, "bare_electron_affinity_eV": 3.28}, "fit": "1 cell of RbIO₃(11-20) on 1 of ZnTe(110), with [1-10-1] along [1-10], in 26.2 Å² and 48 atoms; the film is strained by −3.6% and −3.8% in the plane and +2.0% along its normal", "values": {"valence_offset_eV": -2.83, "conduction_offset_eV": -1.27, "work_of_separation_J_per_m2": 0.51, "shortest_distance_across_A": 2.12, "interface_dipole_eV": -1.33, "alignment": "staggered (type II), with the lower conduction edge in RbIO₃ and the higher valence edge in ZnTe"}, "standard_errors": {}, "definitions": {"valence_offset_eV": "The film's valence edge less the substrate's.", "conduction_offset_eV": "The film's conduction edge less the substrate's.", "work_of_separation_J_per_m2": "The energy to part the interface into two relaxed slabs, with the film still strained.", "shortest_distance_across_A": "The shortest distance between an atom of the substrate and one of the film.", "interface_dipole_eV": "How far joining raises the film's levels against the substrate's, from where a common vacuum level puts them."}, "search": ["the learned potential PET-MAD, with D3's dispersion, relaxed 32 placings, and has a work of separation of 0.62 J/m² for this one", "ZnTe ends, before relaxing and in one cell of its face, in ZnTe, ZnTe at 2.2 Å", "RbIO₃ ends, before relaxing and in one cell of its face, in O, RbIO at 1.4 Å, O at 2.8 Å"], "other_endings": [], "bonding": "shortest distance across 2.12 Å (O–Zn, the film's atom first); contacts within 1.17 times their covalent radii and 0.7 Å of both atoms' shortest: O–Zn 3.8 per nm² at 2.12 Å, Rb–Te 3.8 per nm² at 3.42 Å", "structure": {"cell_A": [[4.303, 0.0, 0.0], [0.0, 6.085, 0.0], [0.0, 0.0, 51.2]], "symbols": "Zn Te Zn Te Zn Te Zn Te Zn Te Zn Te Zn Te Zn Te Zn Te O Rb I O O O Rb I O O O Rb I O O O Rb I O O O Rb I O O O Rb I O O", "substrate_atoms": 18, "positions_from_the_learned_potential_A": [[4.3, 5.62, 7.43], [2.15, 4.4, 6.7], [2.15, 3.06, 8.96], [4.3, 1.53, 9.06], [0.0, 6.07, 11.21], [2.15, 4.55, 11.17], [2.15, 3.04, 13.33], [0.0, 1.52, 13.33], [0.0, 0.0, 15.48], [2.15, 4.56, 15.48], [2.15, 3.04, 17.64], [0.0, 1.52, 17.64], [0.0, 0.0, 19.81], [2.15, 4.57, 19.76], [2.16, 3.05, 21.92], [0.01, 1.53, 21.93], [0.01, 5.96, 23.98], [2.16, 4.46, 24.09], [4.24, 3.61, 44.5], [2.11, 2.16, 43.19], [0.01, 5.03, 43.38], [1.83, 5.34, 43.32], [4.12, 4.14, 41.79], [4.16, 1.03, 41.5], [2.07, 5.29, 40.06], [4.29, 2.15, 40.07], [1.81, 2.36, 40.07], [4.17, 0.92, 38.71], [4.16, 3.96, 38.13], [2.07, 2.27, 36.82], [4.25, 5.23, 36.82], [1.74, 5.52, 36.82], [4.17, 3.97, 35.49], [4.16, 0.92, 34.92], [2.07, 5.31, 33.6], [4.25, 2.19, 33.6], [1.74, 2.47, 33.6], [4.17, 0.92, 32.27], [4.16, 3.96, 31.7], [2.08, 2.27, 30.36], [4.29, 5.22, 30.38], [1.82, 5.43, 30.38], [4.18, 4.11, 28.92], [4.09, 1.16, 28.49], [2.1, 5.39, 27.4], [0.05, 2.18, 26.99], [1.86, 2.35, 27.19], [4.27, 0.77, 25.8]], "relaxed_positions_A": [[4.3, 5.62, 7.43], [2.15, 4.4, 6.7], [2.15, 3.06, 8.96], [4.3, 1.53, 9.06], [0.0, 6.07, 11.21], [2.15, 4.55, 11.17], [2.15, 3.04, 13.33], [0.0, 1.52, 13.33], [0.0, 0.0, 15.48], [2.15, 4.56, 15.48], [2.15, 3.04, 17.64], [0.0, 1.52, 17.64], [0.0, -0.0, 19.78], [2.15, 4.56, 19.78], [2.15, 3.04, 21.92], [0.0, 1.52, 21.94], [0.0, 5.91, 23.93], [2.15, 4.42, 24.13], [4.23, 3.73, 44.57], [2.09, 2.28, 43.26], [-0.0, 5.15, 43.45], [1.81, 5.46, 43.39], [4.11, 4.26, 41.86], [4.15, 1.15, 41.57], [2.06, 5.41, 40.13], [4.27, 2.27, 40.13], [1.8, 2.48, 40.13], [4.15, 1.04, 38.78], [4.15, 4.08, 38.2], [2.06, 2.39, 36.88], [4.24, 5.35, 36.88], [1.73, 5.64, 36.89], [4.15, 4.09, 35.56], [4.15, 1.04, 34.98], [2.06, 5.43, 33.66], [4.24, 2.31, 33.66], [1.73, 2.59, 33.67], [4.15, 1.04, 32.34], [4.15, 4.08, 31.76], [2.08, 2.33, 30.36], [4.29, 5.29, 30.42], [1.8, 5.51, 30.44], [4.18, 4.15, 29.01], [4.09, 1.17, 28.51], [2.11, 5.36, 27.41], [0.06, 2.14, 27.0], [1.85, 2.35, 27.24], [4.31, 0.73, 25.85]], "largest_force_eV_per_A": 0.045}, "notes_on_the_results": {"warnings": ["In the slab of RbIO₃, the elements' potentials have shifted from the bulk's by amounts that differ by 0.28 eV, and their mean places its edges."]}, "run_times": ["structure search with the learned potential PET-MAD and D3 (48 atoms): 101 s on 16 vCPUs (Intel Xeon).", "r²SCAN+rVV10 potentials and edges of a bulk crystal in our DFT code, 2 runs (2 to 5 atoms): 4 to 5 s each on 16 vCPUs (AMD EPYC).", "HSE06 band edges of a bulk crystal in our DFT code, 2 runs (2 to 5 atoms): 7 to 26 s each on 16 vCPUs (AMD EPYC, Intel Xeon).", "r²SCAN+rVV10 relaxation of a slab in our DFT code, 3 runs (18 to 48 atoms): 19 to 137 s each on 16 vCPUs (AMD EPYC, Intel Xeon).", "r²SCAN+rVV10 single point of a slab in our DFT code, 3 runs (18 to 48 atoms): 19 to 88 s each on 16 vCPUs (AMD EPYC, Intel Xeon)."]}